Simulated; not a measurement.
{"series": "Core-level shifts of the host's atoms around a guest on a site of O next to Si on a site of Ga in crystalline InGaZnO₄, with Ga and Zn ordered in rows", "what_changes": "the guest and the charge, and with them at times the shape or the kind of site", "about": "These values are gathered from the members' own records, and the series may have further members that aren't given here. A pair of members is compared in the methods that have both. The methods disagree on it if two put it in opposite orders, each by more than any stated margin, and it's otherwise too close to tell if one is within that margin. Signs are counted likewise. A percentage is null where the mean size is within the margin. Agreement between methods doesn't show that they're right.", "quantities": [{"quantity": "the O 1s shift of any O that is bonded to H, or else of the defect's own O, or else of the one whose bonds it changes most, or if our count of bonds finds none, of the one within 5.5 Å that has the largest initial-state shift, against its own site in the perfect crystal (or, if it's on none, the mean of the sites), in eV", "methods_and_checks": ["Each is a ΔSCF shift in VASP, with a whole core hole, on r²SCAN's structure in a cell of 168 sites, and is positive for a higher binding energy. A small v is a vacancy. This method missed its lab check: r²SCAN's shifts of hosts' atoms were a mean 56% off those measured for the same bonds at surfaces, at interfaces and in films, mostly too large at charged defects and too small at neutral ones, and its shifts of guests were 89% off. That of Si–H in silicon had the wrong sign, and no metal's line was checked."], "members": [{"member": "N_O–Si_Ga(+2)", "note": "The O is on or near a site of its own, 1.6 Å from the nearest part of the defect, and has 1 N at 1.59 Å, 1 Si at 1.82 Å and 1 In at 2.24 Å. The site of O that holds N is of kind 2 of 4, which has 2 Ga at 1.90 Å and 2 Zn at 1.99 to 2.34 Å in the perfect crystal.", "r²SCAN": 2.0, "HSE06": 2.09, "PBEsol": 1.91}, {"member": "N_O–Si_Ga(0)", "note": "The O is on or near a site of its own, 1.7 Å from the nearest part of the defect, and has 1 Si at 1.66 Å and 2 Zn at 2.03 to 2.05 Å. The site of O that holds N is of kind 2 of 4, which has 2 Ga at 1.90 Å and 2 Zn at 1.99 to 2.34 Å in the perfect crystal. Another O's initial-state shift in r²SCAN is the other way, -0.69 eV against this one's +0.14.", "r²SCAN": 0.46, "HSE06": 0.46, "PBEsol": 0.4}], "agreement": {"margin": 0.1, "all methods": {"on_each_member's_sign": {"agree": 2, "disagree": 0}, "on_each_pair's_order": {"agree": 1, "disagree": 0}}, "HSE06 against r²SCAN": {"on_each_member's_sign": {"agree": 2, "disagree": 0}, "on_each_pair's_order": {"agree": 1, "disagree": 0}, "mean_difference": 0.045, "mean_absolute_difference_as_percent_of_the_mean_size": 3.7, "mean_absolute_difference_in_changes_between_members_as_percent_of_their_mean_size": 5.8}, "PBEsol against r²SCAN": {"on_each_member's_sign": {"agree": 2, "disagree": 0}, "on_each_pair's_order": {"agree": 1, "disagree": 0}, "mean_difference": -0.075, "mean_absolute_difference_as_percent_of_the_mean_size": 6.1, "mean_absolute_difference_in_changes_between_members_as_percent_of_their_mean_size": 1.9}}}]}